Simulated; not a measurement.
{"formula": "NaTlSiO4", "space_group": "Pnma", "property": "orbital make-up of the electronic states", "method": {"name": "r²SCAN, with Löwdin's projections of the states", "program": "our DFT code", "known_error": "In our tests on 61 crystals, our DFT code and VASP agreed within 0.05 eV on a centre and 1 point on a share nine times in ten, but another choice of orbitals often changes a share by 10 to 60% of itself, and typically moves a centre by 0.1 eV, or by 0.3 for an early metal's d and 0.7 for a metal's p."}, "notes": ["Our DFT code projects the states on free atoms' orbitals, made orthogonal by Löwdin's method, and our own script averages over energy, so counts and shares are approximate.", "A shell's centre is the mean energy of the middle 80% of its filled states, over all its element's atoms, and its marks are the means around their 10% and 90% points. Its count includes its share of the bonds, so a formally empty shell has one too.", "What a shell has below the lowest energy that is counted, as in the 2s bands of N, O and F, is left out, so its count can be short.", "Energies are from the valence-band top, and states are counted down to −12 eV, or −17 for Tl 6s. A shell may have gaps between its marks, so its centre is a mean and needn't be a level. Weight in a distant band can pull a mark far out, and the centre too.", "The shares of the highest filled and the lowest empty state are means over any states that are degenerate with them. Those within 0.3 eV can differ, since a flatter band nearby can outweigh that state.", "The rest of the states lies in shells that aren't named, such as most elements' outer s, or in no orbital, as between the atoms. At the lowest empty state it is so large that the named shells are a poor description. Most metals' empty p shells aren't projected on, so their neighbours' counts and shares take in part of that weight.", "These states are calculated without spin–orbit coupling, which would split Tl 6p.", "The remaining notes are on the crystal's structure and ground state.", "The gap in r²SCAN is typically 20 to 30% too narrow, by our tests."], "structure": {"cell": {"a": 10.813, "b": 6.501, "c": 5.125}, "sites": [["Na", "4a", 0, 0, 0], ["Tl", "4c", 0.2177, 0.25, 0.4785], ["Si", "4c", 0.3996, 0.25, 0.9368], ["O", "4c", 0.0411, 0.25, 0.675], ["O", "4c", 0.3932, 0.25, 0.252], ["O", "8d", 0.1713, 0.5548, 0.293]], "relaxed_in": "r²SCAN", "starting_structure": "a guess, made by putting other elements into another crystal's structure, and relaxing or resizing it with learned potentials"}, "values": {"filled_shells": {"Tl 6s": {"electrons_per_atom": 0.7, "centre_eV": -5.54, "lower_mark_eV": -6.6, "upper_mark_eV": -3.0}, "Tl 6p": {"electrons_per_atom": 0.7, "centre_eV": -3.21, "lower_mark_eV": -5.0, "upper_mark_eV": -1.4}, "Si 3p": {"electrons_per_atom": 0.9, "centre_eV": -3.53, "lower_mark_eV": -5.8, "upper_mark_eV": -2.1}, "O 2p": {"electrons_per_atom": 5.1, "centre_eV": -2.18, "lower_mark_eV": -5.2, "upper_mark_eV": -0.4}}, "shares_within_0.3_eV_of_the_valence_band_top_percent": {"O 2p": 95, "the rest": 5}, "shares_within_0.3_eV_of_the_conduction_band_bottom_percent": {"Tl 6s": 37, "O 2p": 24, "Tl 6p": 1, "the rest": 37}, "shares_of_the_highest_filled_state_percent": {"O 2p": 94, "the rest": 6}, "shares_of_the_lowest_empty_state_percent": {"Tl 6s": 37, "O 2p": 22, "the rest": 41}}, "ground_state": {"method": "r²SCAN", "program": "our DFT code", "energy_above_hull_meV_per_atom": 0, "magnetic_order": "none"}, "run_times": {"this_property": ["Our DFT code, r²SCAN single point with density of states (28 atoms, 60 k-points, 495-point k-mesh for the density of states): 55 s on 16 vCPUs (Intel Xeon)."]}}